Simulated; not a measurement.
{"material": "Fm-3m CaO(100) on Amm2 BaTiO₃(010)", "family": "junctions of semiconductors and insulators", "design": {"substrate": "BaTiO3 Amm2", "film": "CaO", "fit": 1}, "method": "One abrupt interface between two stoichiometric slabs in vacuum, at 0 K, with the film strained to the substrate. Indices are on the axes of each space group's standard setting. Each crystal was relaxed beforehand in r²SCAN+rVV10 in VASP. The learned potential PET-MAD ranked its faces and endings, and with D3 chose the arrangement, and but for magnetic metals and some other magnets set the film's thinning and inner displacements and each slab's far face, which DFT holds as they are. r²SCAN+rVV10 in our DFT code (PAW, 480 eV, dipole correction) relaxed up to 6 Å on each side of the interface, and the same atoms of each slab alone, for up to three pairs of endings. The values are those of the pair with the highest work of separation less the cost of its two cuts, which is the potential's less what the bare slabs gain in DFT. Band edges are those of the unstrained bulk crystals in HSE06, plus any spin–orbit shift from r²SCAN in VASP, lined up by the atoms' potentials in each slab's middle, and followed to the interface along any field there.", "check_against_measurements": {"summary": "The valence offsets were compared with published measurements on 103 pairs, whatever face was measured, and the conduction offsets on 40, many of them derived from measured gaps. They were 0.91 and 0.93 eV off (root mean square). Half of the valence offsets were within 0.38 eV, but 19 missed by over 1 eV, and the worst by 3.9 eV. Sorted afterwards, those with a face that is said to be made neutral by a partly filled plane, or with a warning of a field, did no better than predicting no change, and those with a gap of over 6 eV were about 1.2 eV off. The work and the dipole are unchecked. About a fifth of the library was added after this comparison: most of its magnets, ordered alloys and semimetals, every crystal of over 24 atoms, and those with Pr, Nd or a noble gas.", "properties": {"valence offset": {"bar": "missed, with a mean error in a change of 0.92 eV, against a bar of 0.35 and 1.76 for predicting no change", "least_change_taken_as_resolved": "0.95 eV"}, "conduction offset": {"bar": "missed, with a mean error in a change of 0.70 eV, against a bar of 0.35 and 1.42 for predicting no change", "least_change_taken_as_resolved": "0.95 eV"}}}, "known_limit": "Our DFT code often warns that a k-mesh, which is shifted off Γ, lacks the crystal's symmetry. For 107 bulk crystals with that warning, the HSE06 gaps were within 0.1 eV of VASP's. Its effect on the slabs is untested.", "warnings": ["Nothing tests how far the two crystals would react in time, or whether this interface could be grown. Other faces, endings or oxygen contents can give very different values."], "caution": "Some of these results are doubtful; see the notes after them.", "substrate": {"formula": "BaTiO3", "space_group": "Amm2", "lattice_lengths_A": [3.972, 5.668, 5.683], "face": "(010)", "cells_in_the_ending": 1, "outer_planes_before_relaxing": "O, BaTiO at 1.4 Å, O₂ at 2.8 Å (the cut goes through a plane of O₂, and leaves it partly filled, with O)", "on_the_relaxed_bare_face": "each element's outermost atom lies at a depth of 0.0 Å for O, 1.1 Å for Ba and 1.2 Å for Ti", "hse06_gap_eV": 3.52, "r2scan_rvv10_gap_without_spin_orbit_coupling_eV": 2.44, "spin_orbit_coupling_included": true, "bare_ionisation_energy_eV": 6.99, "bare_electron_affinity_eV": 3.47}, "film": {"formula": "CaO", "space_group": "Fm-3m", "lattice_lengths_A": [4.793, 4.793, 4.793], "face": "(100)", "cells_in_the_ending": 1, "outer_planes_before_relaxing": "CaO, CaO at 2.4 Å", "on_the_relaxed_bare_face": "each element's outermost atom lies at a depth of 0.0 Å for Ca and 0.0 Å for O", "note": "The lattice lengths are the unstrained crystal's, and the bare levels the strained film's.", "hse06_gap_eV": 5.31, "r2scan_rvv10_gap_without_spin_orbit_coupling_eV": 4.16, "spin_orbit_coupling_included": false, "bare_ionisation_energy_eV": 5.13, "bare_electron_affinity_eV": -0.18}, "fit": "6 cells of CaO(100) on 3 of BaTiO₃(010), with [011] along [10-1], in 67.7 Å² and 201 atoms; the film is strained by +2.3% and −4.0% in the plane and +0.5% along its normal", "values": {"valence_offset_eV": 1.32, "conduction_offset_eV": 3.11, "work_of_separation_J_per_m2": 0.67, "shortest_distance_across_A": 2.28, "interface_dipole_eV": -0.54, "alignment": "staggered (type II), with the lower conduction edge in BaTiO₃ and the higher valence edge in CaO"}, "standard_errors": {}, "definitions": {"valence_offset_eV": "The film's valence edge less the substrate's.", "conduction_offset_eV": "The film's conduction edge less the substrate's.", "work_of_separation_J_per_m2": "The energy to part the interface into two relaxed slabs, with the film still strained.", "shortest_distance_across_A": "The shortest distance between an atom of the substrate and one of the film.", "interface_dipole_eV": "How far joining raises the film's levels against the substrate's, from where a common vacuum level puts them."}, "search": ["the learned potential PET-MAD, with D3's dispersion, relaxed 32 placings, and has a work of separation of 0.82 J/m² for this one", "BaTiO₃ ends, before relaxing and in one cell of its face, in O, BaTiO at 1.4 Å, O₂ at 2.8 Å (the cut goes through a plane of O₂, and leaves it partly filled, with O)", "CaO ends, before relaxing and in one cell of its face, in CaO, CaO at 2.4 Å"], "other_endings": [], "bonding": "shortest distance across 2.28 Å (Ca–O, the film's atom first); contacts within 1.17 times their covalent radii and 0.7 Å of both atoms' shortest: Ca–O 4.4 per nm² at 2.28–2.43 Å, O–Ba 3.0 per nm² at 2.97–3.13 Å, Ca–Ba 3.0 per nm² at 3.62–3.64 Å", "structure": {"cell_A": [[3.972, 5.683, 0.0], [-7.943, 5.683, 0.0], [0.0, 0.0, 51.84]], "symbols": "O Ba Ti O O O Ba Ti O O O Ba Ti O O O Ba Ti O O O Ba Ti O O O Ba Ti O O O Ba Ti O O O Ba Ti O O O Ba Ti O O O Ba Ti O O O Ba Ti O O O Ba Ti O O O Ba Ti O O O Ba Ti O O O Ba Ti O O O Ba Ti O O O Ba Ti O O O Ba Ti O O O Ba Ti O O O Ba Ti O O O Ba Ti O O Ca O Ca O Ca O Ca O Ca O Ca O Ca O Ca O Ca O Ca O Ca O Ca O Ca O Ca O Ca O Ca O Ca O Ca O Ca O Ca O Ca O Ca O Ca O Ca O Ca O Ca O Ca O Ca O Ca O Ca O Ca O Ca O Ca O Ca O Ca O Ca O Ca O Ca O Ca O Ca O Ca O Ca O Ca O Ca O Ca O Ca O Ca O Ca O", "substrate_atoms": 105, "positions_from_the_learned_potential_A": [[-1.99, 7.1, 6.76], [-3.97, 5.69, 7.82], [-1.98, 8.31, 8.0], [-3.98, 8.7, 7.92], [-1.99, 7.2, 9.42], [-5.96, 4.43, 9.3], [-3.97, 8.54, 10.8], [-5.95, 5.6, 10.75], [-3.97, 5.75, 10.75], [-5.96, 4.35, 12.17], [-1.99, 7.2, 12.21], [-3.97, 5.69, 13.61], [-1.99, 8.47, 13.61], [-3.97, 8.6, 13.61], [-1.99, 7.2, 15.0], [-5.96, 4.35, 15.05], [-3.97, 8.53, 16.44], [-5.96, 5.62, 16.44], [-3.97, 5.76, 16.44], [-5.96, 4.35, 17.83], [-1.99, 7.2, 17.88], [-3.97, 5.69, 19.27], [-1.99, 8.47, 19.27], [-3.97, 8.6, 19.27], [-1.97, 7.21, 20.66], [-5.96, 4.36, 20.75], [-3.96, 8.56, 22.07], [-6.0, 5.61, 22.12], [-3.94, 5.78, 22.13], [-5.95, 4.43, 23.55], [-1.96, 7.24, 23.44], [-4.09, 5.62, 25.14], [-2.03, 8.25, 24.93], [-3.92, 8.74, 24.98], [-2.08, 6.89, 26.06], [-5.96, 7.1, 6.76], [0.0, 0.01, 7.82], [-5.95, 8.31, 8.0], [-0.0, 3.01, 7.92], [-5.96, 7.2, 9.42], [1.98, 4.43, 9.3], [0.0, 2.85, 10.8], [1.99, 5.6, 10.75], [-0.0, 0.06, 10.75], [1.99, 4.35, 12.17], [-5.96, 7.2, 12.21], [0.0, 0.01, 13.61], [-5.96, 8.47, 13.61], [0.0, 2.92, 13.61], [-5.96, 7.2, 15.0], [1.99, 4.35, 15.05], [0.0, 2.85, 16.44], [1.99, 5.62, 16.44], [0.0, 0.08, 16.44], [1.99, 4.35, 17.83], [-5.96, 7.2, 17.88], [0.0, 0.01, 19.27], [-5.96, 8.47, 19.27], [0.0, 2.92, 19.27], [-5.95, 7.22, 20.66], [1.99, 4.37, 20.78], [-0.0, 2.89, 22.06], [1.93, 5.64, 22.12], [0.03, 0.11, 22.16], [2.03, 4.48, 23.63], [-5.94, 7.24, 23.46], [0.03, 0.06, 25.0], [-5.91, 8.42, 24.81], [0.01, 3.08, 24.96], [-5.9, 7.27, 26.12], [1.98, 7.1, 6.76], [0.0, 5.69, 7.82], [-1.98, 2.63, 8.0], [-3.98, 3.01, 7.92], [-1.99, 1.51, 9.42], [-1.99, 4.43, 9.3], [-3.97, 2.85, 10.8], [-1.98, 5.6, 10.75], [-0.0, 5.75, 10.75], [-1.99, 4.35, 12.17], [-1.99, 1.51, 12.21], [0.0, 5.69, 13.61], [-1.99, 2.78, 13.61], [-3.97, 2.92, 13.61], [-1.99, 1.51, 15.0], [-1.99, 4.35, 15.05], [-3.97, 2.85, 16.44], [-1.99, 5.62, 16.44], [-0.0, 5.76, 16.44], [-1.99, 4.35, 17.83], [-1.99, 1.51, 17.88], [0.0, 5.69, 19.27], [-1.99, 2.78, 19.27], [-3.97, 2.92, 19.27], [-1.99, 1.52, 20.68], [-1.98, 4.35, 20.79], [-3.99, 2.87, 22.09], [-2.05, 5.62, 22.17], [0.04, 5.76, 22.18], [-2.04, 4.46, 23.66], [-1.98, 1.62, 23.48], [0.06, 5.76, 25.16], [-1.9, 2.74, 24.89], [-4.08, 2.99, 25.2], [-1.89, 1.45, 26.08], [0.08, 6.42, 45.08], [-2.24, 5.94, 45.05], [-2.23, 5.95, 42.7], [0.08, 6.42, 42.69], [0.08, 6.42, 40.31], [-2.23, 5.95, 40.31], [-2.23, 5.95, 37.9], [0.08, 6.42, 37.9], [0.08, 6.42, 35.49], [-2.23, 5.95, 35.49], [-2.23, 5.95, 33.08], [0.08, 6.42, 33.08], [0.07, 6.42, 30.67], [-2.24, 5.95, 30.71], [-2.22, 6.01, 28.29], [0.07, 6.34, 28.32], [2.73, 4.52, 45.08], [0.41, 4.05, 45.05], [0.41, 4.05, 42.7], [2.73, 4.53, 42.69], [2.73, 4.53, 40.31], [0.41, 4.05, 40.31], [0.41, 4.05, 37.9], [2.73, 4.53, 37.9], [2.73, 4.53, 35.49], [0.41, 4.05, 35.49], [0.41, 4.05, 33.08], [2.73, 4.53, 33.08], [2.72, 4.51, 30.66], [0.42, 4.06, 30.71], [0.4, 3.97, 28.36], [2.73, 4.53, 28.24], [-2.57, 8.31, 45.08], [-4.88, 7.84, 45.05], [-4.88, 7.84, 42.7], [-2.57, 8.31, 42.69], [-2.57, 8.31, 40.31], [-4.88, 7.84, 40.31], [-4.88, 7.84, 37.9], [-2.57, 8.31, 37.9], [-2.57, 8.31, 35.49], [-4.88, 7.84, 35.49], [-4.88, 7.84, 33.08], [-2.57, 8.31, 33.08], [-2.56, 8.32, 30.68], [-4.88, 7.84, 30.7], [-4.89, 7.85, 28.19], [-2.55, 8.42, 28.43], [-1.9, 3.58, 45.08], [-4.22, 3.1, 45.05], [-4.22, 3.1, 42.7], [-1.9, 3.58, 42.69], [-1.9, 3.58, 40.31], [-4.22, 3.1, 40.31], [-4.22, 3.1, 37.9], [-1.9, 3.58, 37.9], [-1.9, 3.58, 35.49], [-4.22, 3.1, 35.49], [-4.22, 3.1, 33.08], [-1.9, 3.58, 33.08], [-1.92, 3.58, 30.66], [-4.21, 3.11, 30.68], [-4.21, 3.06, 28.16], [-1.91, 3.65, 28.31], [0.74, 1.68, 45.08], [-1.57, 1.21, 45.05], [-1.57, 1.21, 42.7], [0.74, 1.68, 42.69], [0.74, 1.68, 40.31], [-1.57, 1.21, 40.31], [-1.57, 1.21, 37.9], [0.74, 1.68, 37.9], [0.74, 1.68, 35.49], [-1.57, 1.21, 35.49], [-1.57, 1.21, 33.08], [0.74, 1.68, 33.08], [0.74, 1.68, 30.73], [-1.6, 1.2, 30.73], [-1.59, 1.22, 28.32], [0.69, 1.66, 28.52], [-4.55, 5.47, 45.08], [-6.87, 5.0, 45.05], [-6.87, 5.0, 42.7], [-4.55, 5.47, 42.69], [-4.55, 5.47, 40.31], [-6.87, 5.0, 40.31], [-6.87, 5.0, 37.9], [-4.55, 5.47, 37.9], [-4.55, 5.47, 35.49], [-6.87, 5.0, 35.49], [-6.87, 5.0, 33.08], [-4.55, 5.47, 33.08], [-4.53, 5.47, 30.64], [-6.86, 5.0, 30.73], [-6.86, 5.03, 28.41], [-4.53, 5.44, 28.21]], "relaxed_positions_A": [[-1.99, 7.1, 6.76], [-3.97, 5.69, 7.82], [-1.98, 8.31, 8.0], [-3.98, 8.7, 7.92], [-1.99, 7.2, 9.42], [-5.96, 4.43, 9.3], [-3.97, 8.54, 10.8], [-5.95, 5.6, 10.75], [-3.97, 5.75, 10.75], [-5.96, 4.35, 12.17], [-1.99, 7.2, 12.21], [-3.97, 5.69, 13.61], [-1.99, 8.47, 13.61], [-3.97, 8.6, 13.61], [-1.99, 7.2, 15.0], [-5.96, 4.35, 15.05], [-3.97, 8.53, 16.44], [-5.96, 5.62, 16.44], [-3.97, 5.76, 16.44], [-5.96, 4.35, 17.83], [-1.99, 7.2, 17.88], [-3.97, 5.69, 19.27], [-1.99, 8.47, 19.27], [-3.97, 8.6, 19.27], [-1.98, 7.21, 20.64], [-5.95, 4.36, 20.73], [-3.96, 8.55, 22.07], [-6.0, 5.61, 22.13], [-3.94, 5.77, 22.11], [-5.93, 4.42, 23.54], [-1.96, 7.23, 23.41], [-4.1, 5.6, 25.19], [-2.03, 8.24, 24.91], [-3.91, 8.72, 24.93], [-2.08, 6.88, 26.03], [-5.96, 7.1, 6.76], [0.0, 0.01, 7.82], [-5.95, 8.31, 8.0], [-0.0, 3.01, 7.92], [-5.96, 7.2, 9.42], [1.98, 4.43, 9.3], [0.0, 2.85, 10.8], [1.99, 5.6, 10.75], [-0.0, 0.06, 10.75], [1.99, 4.35, 12.17], [-5.96, 7.2, 12.21], [0.0, 0.01, 13.61], [-5.96, 8.47, 13.61], [0.0, 2.92, 13.61], [-5.96, 7.2, 15.0], [1.99, 4.35, 15.05], [0.0, 2.85, 16.44], [1.99, 5.62, 16.44], [0.0, 0.08, 16.44], [1.99, 4.35, 17.83], [-5.96, 7.2, 17.88], [0.0, 0.01, 19.27], [-5.96, 8.47, 19.27], [0.0, 2.92, 19.27], [-5.95, 7.22, 20.65], [2.0, 4.36, 20.76], [-0.01, 2.89, 22.07], [1.93, 5.64, 22.13], [0.04, 0.1, 22.14], [2.03, 4.48, 23.62], [-5.94, 7.23, 23.44], [0.04, 0.04, 25.01], [-5.92, 8.41, 24.8], [0.01, 3.06, 24.93], [-5.89, 7.27, 26.1], [1.98, 7.1, 6.76], [0.0, 5.69, 7.82], [-1.98, 2.63, 8.0], [-3.98, 3.01, 7.92], [-1.99, 1.51, 9.42], [-1.99, 4.43, 9.3], [-3.97, 2.85, 10.8], [-1.98, 5.6, 10.75], [-0.0, 5.75, 10.75], [-1.99, 4.35, 12.17], [-1.99, 1.51, 12.21], [0.0, 5.69, 13.61], [-1.99, 2.78, 13.61], [-3.97, 2.92, 13.61], [-1.99, 1.51, 15.0], [-1.99, 4.35, 15.05], [-3.97, 2.85, 16.44], [-1.99, 5.62, 16.44], [0.0, 5.76, 16.44], [-1.99, 4.35, 17.83], [-1.99, 1.51, 17.88], [0.0, 5.69, 19.27], [-1.99, 2.78, 19.27], [-3.97, 2.92, 19.27], [-1.98, 1.52, 20.66], [-1.98, 4.35, 20.77], [-3.99, 2.87, 22.1], [-2.06, 5.61, 22.18], [0.04, 5.76, 22.15], [-2.04, 4.45, 23.64], [-1.98, 1.6, 23.45], [0.05, 5.74, 25.2], [-1.93, 2.71, 24.88], [-4.05, 2.95, 25.13], [-1.88, 1.41, 26.05], [0.06, 6.4, 45.07], [-2.25, 5.92, 45.03], [-2.25, 5.93, 42.69], [0.06, 6.4, 42.68], [0.06, 6.4, 40.3], [-2.25, 5.93, 40.3], [-2.25, 5.93, 37.89], [0.06, 6.4, 37.89], [0.06, 6.4, 35.48], [-2.25, 5.93, 35.48], [-2.25, 5.93, 33.07], [0.06, 6.4, 33.07], [0.06, 6.4, 30.66], [-2.26, 5.93, 30.67], [-2.23, 5.99, 28.28], [0.06, 6.32, 28.28], [2.71, 4.5, 45.07], [0.4, 4.03, 45.03], [0.4, 4.03, 42.69], [2.71, 4.51, 42.68], [2.71, 4.51, 40.3], [0.4, 4.03, 40.3], [0.4, 4.03, 37.89], [2.71, 4.51, 37.89], [2.71, 4.51, 35.48], [0.4, 4.03, 35.48], [0.4, 4.03, 33.07], [2.71, 4.51, 33.07], [2.71, 4.49, 30.67], [0.4, 4.04, 30.67], [0.38, 3.95, 28.35], [2.71, 4.5, 28.19], [-2.58, 8.29, 45.07], [-4.9, 7.82, 45.03], [-4.9, 7.82, 42.69], [-2.58, 8.29, 42.68], [-2.58, 8.29, 40.3], [-4.9, 7.82, 40.3], [-4.9, 7.82, 37.89], [-2.58, 8.29, 37.89], [-2.58, 8.29, 35.48], [-4.9, 7.82, 35.48], [-4.9, 7.82, 33.07], [-2.58, 8.29, 33.07], [-2.58, 8.3, 30.68], [-4.9, 7.81, 30.66], [-4.92, 7.83, 28.2], [-2.58, 8.4, 28.4], [-1.92, 3.56, 45.07], [-4.24, 3.08, 45.03], [-4.24, 3.09, 42.69], [-1.92, 3.56, 42.68], [-1.92, 3.56, 40.3], [-4.24, 3.08, 40.3], [-4.24, 3.08, 37.89], [-1.92, 3.56, 37.89], [-1.92, 3.56, 35.48], [-4.24, 3.08, 35.48], [-4.24, 3.08, 33.07], [-1.92, 3.56, 33.07], [-1.93, 3.56, 30.66], [-4.22, 3.09, 30.63], [-4.23, 3.05, 28.18], [-1.92, 3.63, 28.26], [0.73, 1.66, 45.07], [-1.59, 1.19, 45.03], [-1.59, 1.19, 42.69], [0.73, 1.66, 42.68], [0.73, 1.66, 40.3], [-1.59, 1.19, 40.3], [-1.59, 1.19, 37.89], [0.73, 1.66, 37.89], [0.73, 1.66, 35.48], [-1.59, 1.19, 35.48], [-1.59, 1.19, 33.07], [0.73, 1.66, 33.07], [0.72, 1.66, 30.72], [-1.62, 1.18, 30.7], [-1.6, 1.19, 28.31], [0.67, 1.63, 28.49], [-4.57, 5.45, 45.07], [-6.89, 4.98, 45.03], [-6.89, 4.98, 42.69], [-4.57, 5.45, 42.68], [-4.57, 5.45, 40.3], [-6.89, 4.98, 40.3], [-6.89, 4.98, 37.89], [-4.57, 5.45, 37.89], [-4.57, 5.45, 35.48], [-6.89, 4.98, 35.48], [-6.89, 4.98, 33.07], [-4.57, 5.45, 33.07], [-4.55, 5.45, 30.65], [-6.88, 4.98, 30.7], [-6.87, 5.0, 28.41], [-4.55, 5.41, 28.12]], "largest_force_eV_per_A": 0.009}, "notes_on_the_results": {"warnings": ["BaTiO₃'s bare levels, and so the dipole, are those of its partly filled plane, and may be far from a real surface's. So may the line-up, where the crystals hardly bond."]}, "run_times": ["structure search with the learned potential PET-MAD and D3 (201 atoms): 456 s on 16 vCPUs (AMD EPYC).", "r²SCAN+rVV10 potentials and edges of a bulk crystal in our DFT code, 2 runs (2 to 5 atoms): 4 to 17 s each on 16 vCPUs (AMD EPYC, Intel Xeon).", "HSE06 band edges of a bulk crystal in our DFT code, 2 runs (2 to 5 atoms): 9 to 19 s each on 16 vCPUs (AMD EPYC, Intel Xeon).", "r²SCAN+rVV10 relaxation of a slab in our DFT code, 3 runs (96 to 201 atoms): 73 to 822 s each on 16 vCPUs (AMD EPYC).", "r²SCAN+rVV10 single point of a slab in our DFT code, 3 runs (96 to 201 atoms): 24 to 288 s each on 16 vCPUs (AMD EPYC, Intel Xeon)."]}